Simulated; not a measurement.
{"subject": "a clean grain boundary", "material": "CoSi (B20)", "boundary": "Σ7 (321) twin boundary", "method": "Plane-wave PAW DFT in our DFT code, at 0 K, without vibrations or spin–orbit coupling, with r²SCAN from a ferromagnetic start, as it made the boundary magnetic. The cell is a periodic bicrystal of 176 atoms, with two equivalent boundaries about 13 Å apart. r²SCAN relaxed its atoms (to 0.01 eV/Å, from a shaken start in place of the program's test for saddles) and its third vector, with the other two held at r²SCAN's bulk lattice. The boundary's energy is the bicrystal's excess over the perfect crystal, on the same k-points in the plane. The work of separation is the energy to part one boundary into two faces in the same repeat, so it has no plastic work and no larger reconstruction. The faces are as the cut leaves them, and may keep part of the boundary. r²SCAN relaxed the faces on a coarser mesh, and their energy is on the bicrystal's. The values in PBEsol and RPBE are single points on r²SCAN's structures, scaled evenly to each method's own bulk volume. The bicrystal's mesh has 48 k-points, a Gaussian smearing of 0.15 eV is extrapolated to none, and the smooth cutoff's middle is 510 eV in r²SCAN, 450 eV in PBEsol and 450 eV in RPBE. The search for lower electronic states was on for these energies.", "search": "Potentials only proposed the structures. 3,351 trials, many with annealing, varied the grains' slide and the boundary's number of atoms, in one coincidence cell alone, at the crystal's own composition. Most ran on the learned potential NEP89, and the learned potential PET-MAD ranked the best. The first two searches, which were independent, ended on the same energy. r²SCAN relaxed 3 candidates, and this is the lowest that ended soundly, or the simplest within 0.003 J/m² plus 0.7% of it. The cut is the weakest that the potential found among 137 flat and wavy ones, with the two weakest compared in r²SCAN.", "lab_check": "Our energies of conducting compounds' boundaries have no lab check, as we found no usable measurement.", "our_tests": "These are of samples from all our crystals. Of 62 boundaries searched again, about three times as long and from other seeds, 4 fell by 3 to 5% in energy and no other by over 1%. In 30, grains 1.7 times as thick changed the energy by 1.3% on average (at most 6.5%), and the excess volume by 0.03 Å (10% of its mean). Relaxing 13 again, with no symmetry and the program's own tolerances and test for saddles, left 12 within 0.5%, while one grain of the other transformed. On six, VASP's r²SCAN was within 3% of our DFT code's in the work of separation, and in the energy within 4%, or 0.003 J/m² for a twin of 0.02.", "doubts": ["Its work of separation is an upper bound, as a larger repeat or a further search may find a weaker cut.", "In r²SCAN and RPBE the bicrystal is spin-polarised.", "Some of these results are doubtful; see the notes after them."], "geometry": {"relation": "The upper grain is the lower one turned by 180° about the boundary's normal.", "disorientation_deg": 73.4, "lower_grain's_directions": {"x": "[-111]", "y": "[1-45]"}, "r²SCAN_lattice_constants_A": [4.382, 4.382, 4.382], "in_series": ["twins by 180° on planes through [-111], at 38.2° (twice the plane's angle to (110))"]}, "boundary_energy_J_m2": {"r²SCAN": 1.425, "PBEsol": 1.454, "RPBE": 1.24}, "work_of_separation_J_m2": {"r²SCAN": 3.19, "PBEsol": 3.86, "RPBE": 2.81}, "agreement": "The methods agree on the sign of the boundary's energy, and span 15% of r²SCAN's value. The methods agree on the sign of the work of separation, and span 33% of r²SCAN's value.", "r²SCAN_plain_faces": {"about": "r²SCAN relaxed the perfect crystal's slab, 14 Å thick or more and in its smallest repeat, at the flat cut on this plane that the potential found weakest. Where the grains' planes differ, it's the mean of their two slabs. The work to those faces is the work of that cleaving less the boundary's energy.", "work_of_cleaving_the_perfect_crystal_J_m2": 4.64, "work_of_separation_to_those_faces_J_m2": 3.21}, "r²SCAN_form": {"about": "A bond joins unlike atoms within 2.99 Å, so any between like atoms go uncounted. An atom is disturbed if its nearest shells, of twelve or more atoms, lie, as a root mean square, over a tenth of the shortest bond from their places in either grain. A hole's radius is the distance from its middle to the nearest nucleus. Counts are for one boundary.", "excess_volume_A3_per_A2": 0.27, "repeat_in_coincidence_cells": 1, "repeat's_area_A2": 71.9, "the_boundary's_plane_is": "no mirror or glide plane", "disturbed_atoms_per_nm2": 40.4, "net_bonds_missing_per_nm2": 11.1, "bonds_cut_in_separation_per_nm2": 26.4, "shortest_distances_A": {"bicrystal": {"Co–Co": 2.5, "Co–Si": 2.16, "Si–Si": 2.39}, "bulk": {"Co–Co": 2.7, "Co–Si": 2.29, "Si–Si": 2.71}}, "roomiest_hole's_radius_A": {"bicrystal": 1.92, "bulk": 1.79}}, "r²SCAN_sites": {"about": "The 12 most disturbed of the boundary's unlike sites, and then the bulk's.", "columns": ["element", "height_over_the_boundary_A", "in_each_repeat", "bonds", "shortest_bond_A", "mean_bond_A", "voronoi_volume_A3", "bader_charge_e", "moment_muB"], "rows": [["Co", 0.43, 1, 6, 2.16, 2.31, 10.6, -0.68, 0.38], ["Si", 0.4, 1, 5, 2.29, 2.33, 11.7, 0.31, -0.01], ["Co", 0.82, 1, 7, 2.28, 2.35, 11.1, -0.56, 0.18], ["Co", -0.77, 1, 6, 2.21, 2.27, 10.2, -0.84, 0.0], ["Si", 0.69, 1, 6, 2.21, 2.34, 11.2, 0.58, -0.02], ["Co", 0.46, 1, 5, 2.21, 2.26, 10.9, -0.69, 0.45], ["Si", -1.91, 1, 5, 2.29, 2.34, 11.8, 0.38, -0.01], ["Si", 0.48, 1, 7, 2.24, 2.43, 11.7, 0.54, -0.01], ["Si", -0.48, 1, 6, 2.23, 2.31, 10.4, 0.58, -0.02], ["Si", -0.8, 1, 7, 2.26, 2.46, 12.0, 0.48, -0.01], ["Si", -0.78, 1, 7, 2.24, 2.37, 10.7, 0.49, -0.02], ["Si", -1.65, 1, 6, 2.16, 2.32, 11.1, 0.64, -0.01], ["Co", "bulk", null, 7, 2.29, 2.35, 10.5, -0.53, 0.0], ["Si", "bulk", null, 7, 2.29, 2.35, 10.6, 0.53, 0.0]]}, "r²SCAN_other_forms": [{"repeat_in_coincidence_cells": 1, "boundary_energy_J_m2": 1.424, "excess_volume_A3_per_A2": 0.29}, {"repeat_in_coincidence_cells": 1, "boundary_energy_J_m2": 1.466, "excess_volume_A3_per_A2": 0.37}], "r²SCAN_structure": {"about": "The relaxed bicrystal, in Cartesian Å. One boundary lies at z = 13.15, and the other at about 0.", "cell": [[7.591, 0.0, 0.0], [2.53, 9.467, 0.0], [0.0, 0.0, 26.304]], "atoms": ["Si 4.32 5.71 0.40", "Co 1.99 5.82 0.43", "Co 3.51 3.49 0.46", "Si 2.68 7.99 0.48", "Si 5.21 2.11 0.69", "Co 6.09 4.25 0.82", "Si 7.10 9.05 1.08", "Si 0.54 1.09 1.09", "Co 1.06 3.42 1.18", "Co 6.11 6.84 1.26", "Co 4.83 9.12 1.56", "Si 2.85 1.84 1.80", "Si 7.85 5.47 1.93", "Co 8.65 7.65 1.99", "Si 2.79 4.58 2.26", "Co 3.57 6.83 2.34", "Co 6.11 0.78 2.49", "Si 6.94 3.03 2.71", "Co 4.67 3.06 2.73", "Si 5.35 5.28 2.85", "Si 2.82 8.84 3.07", "Co 1.07 1.56 3.21", "Si 5.38 7.90 3.33", "Co 3.59 0.73 3.59", "Co 8.64 4.18 3.80", "Co 7.14 6.43 3.87", "Si 1.86 6.46 3.88", "Si 7.88 8.64 3.97", "Si 2.83 2.76 4.29", "Co 3.59 4.95 4.33", "Si 5.37 1.80 4.52", "Co 6.11 4.10 4.71", "Co 3.58 7.56 4.95", "Co 7.17 0.35 5.03", "Si 1.88 0.34 5.07", "Si 7.88 2.55 5.22", "Si 5.35 6.14 5.41", "Co 6.11 8.32 5.48", "Si 7.87 5.21 5.71", "Co 8.64 7.49 5.86", "Co 3.59 1.47 6.15", "Si 4.41 3.72 6.23", "Co 2.11 3.73 6.25", "Si 2.81 5.93 6.37", "Si 5.35 0.05 6.57", "Co 6.11 2.23 6.66", "Si 2.82 8.60 6.88", "Co 1.06 1.39 7.07", "Co 6.11 4.85 7.30", "Si 6.93 7.12 7.37", "Co 4.63 7.12 7.39", "Si 5.34 9.32 7.55", "Si 7.88 3.43 7.75", "Co 8.64 5.62 7.82", "Si 2.83 2.50 8.10", "Co 3.58 4.76 8.23", "Co 8.65 8.24 8.43", "Si 6.94 1.02 8.57", "Co 4.64 1.03 8.57", "Si 5.33 3.21 8.73", "Si 2.82 6.81 8.90", "Co 3.59 9.00 9.03", "Si 5.32 5.90 9.19", "Co 6.12 8.21 9.38", "Co 1.08 2.15 9.65", "Co 7.18 4.40 9.72", "Si 1.88 4.38 9.75", "Si 7.88 6.60 9.83", "Si 2.85 0.75 10.25", "Co 3.59 2.91 10.28", "Si 7.88 9.26 10.36", "Co 6.11 2.04 10.57", "Co 2.13 7.73 10.84", "Co 3.53 5.49 10.88", "Si 4.42 7.81 10.93", "Si 0.34 0.54 11.06", "Co 6.11 6.34 11.19", "Si 5.37 4.17 11.24", "Si 7.85 3.15 11.50", "Co 8.61 5.41 11.75", "Co 6.09 8.88 12.11", "Co 2.21 1.74 12.33", "Si 4.55 1.64 12.36", "Si 7.86 7.43 12.37", "Co 6.18 0.08 12.38", "Si 2.72 3.95 12.50", "Si 2.85 6.66 12.67", "Co 3.67 8.95 12.95", "Si 5.81 3.76 13.55", "Co 8.13 3.65 13.59", "Co 6.61 5.97 13.61", "Si 7.44 1.47 13.63", "Si 4.91 7.35 13.84", "Co 4.03 5.21 13.97", "Si 3.02 0.42 14.23", "Si 9.58 8.38 14.24", "Co 9.06 6.04 14.33", "Co 4.01 2.63 14.41", "Co 5.29 0.35 14.72", "Si 7.27 7.62 14.95", "Si 2.27 4.00 15.08", "Co 1.47 1.82 15.14", "Si 7.33 4.88 15.41", "Co 6.55 2.64 15.49", "Co 4.01 8.69 15.64", "Si 3.18 6.43 15.86", "Co 5.45 6.41 15.88", "Si 4.77 4.18 16.00", "Si 7.30 0.63 16.22", "Co 9.05 7.91 16.36", "Si 4.74 1.56 16.49", "Co 6.53 8.74 16.74", "Co 1.48 5.29 16.95", "Co 2.98 3.04 17.02", "Si 8.26 3.01 17.03", "Si 2.24 0.83 17.13", "Si 7.30 6.70 17.44", "Co 6.54 4.52 17.49", "Si 4.75 7.67 17.68", "Co 4.01 5.37 17.86", "Co 6.54 1.91 18.10", "Co 2.95 9.12 18.19", "Si 8.24 9.13 18.23", "Si 2.24 6.92 18.37", "Si 4.78 3.33 18.57", "Co 4.01 1.15 18.63", "Si 2.25 4.25 18.86", "Co 1.48 1.98 19.01", "Co 6.53 7.99 19.30", "Si 5.72 5.75 19.38", "Co 8.01 5.74 19.40", "Si 7.31 3.54 19.52", "Si 4.77 9.41 19.73", "Co 4.01 7.24 19.81", "Si 7.30 0.87 20.03", "Co 9.06 8.08 20.22", "Co 4.01 4.62 20.45", "Si 3.19 2.35 20.53", "Co 5.49 2.35 20.54", "Si 4.78 0.15 20.70", "Si 2.24 6.04 20.90", "Co 1.48 3.85 20.98", "Si 7.29 6.97 21.25", "Co 6.55 4.71 21.38", "Co 1.47 1.22 21.58", "Si 3.18 8.45 21.72", "Co 5.48 8.43 21.72", "Si 4.79 6.25 21.88", "Si 7.30 2.66 22.06", "Co 6.53 0.46 22.18", "Si 4.80 3.57 22.34", "Co 4.00 1.26 22.53", "Co 9.04 7.32 22.80", "Co 2.94 5.07 22.87", "Si 8.24 5.08 22.90", "Si 2.24 2.86 22.99", "Si 7.27 8.72 23.40", "Co 6.53 6.56 23.43", "Si 2.24 0.21 23.51", "Co 4.01 7.43 23.72", "Co 8.00 1.74 23.99", "Co 6.59 3.98 24.03", "Si 5.70 1.66 24.09", "Si 9.78 8.93 24.21", "Co 4.01 3.12 24.34", "Si 4.75 5.30 24.39", "Si 2.27 6.32 24.65", "Co 1.51 4.05 24.90", "Co 4.03 0.59 25.26", "Co 7.91 7.72 25.48", "Si 5.57 7.83 25.51", "Si 2.26 2.03 25.52", "Co 3.94 9.39 25.53", "Si 7.40 5.51 25.65", "Si 7.27 2.81 25.82", "Co 6.45 0.51 26.10"]}, "notes_on_the_results": {"doubts": ["r²SCAN gives this crystal's boundaries and faces moments that are weaker or absent in our other methods, and which may be its error. ", "In r²SCAN, PBEsol and RPBE the cleaved cell is spin-polarised."]}, "run_times": ["search for the boundary's low forms, on the learned potential NEP89 (in LAMMPS) and the learned potential PET-MAD, 4 runs: 1,714 to 2,327 s each on 16 vCPUs (AMD EPYC).", "r²SCAN relaxation of the bulk, in our DFT code (8 atoms): 51 s on 16 vCPUs (AMD EPYC).", "r²SCAN relaxation of one form of the boundary, with single points of it and of the perfect crystal, in our DFT code, 6 runs (172 to 176 atoms): 392 to 3,330 s each on 32 vCPUs (AMD EPYC, Intel Xeon).", "r²SCAN single points of the bicrystal and the perfect crystal, in our DFT code, 2 runs (176 atoms): 3,821 to 6,682 s each on 32 vCPUs (AMD EPYC).", "search for the weakest cut, on the learned potential PET-MAD, 2 runs (176 atoms): 136 to 139 s each on 16 vCPUs (AMD EPYC).", "r²SCAN relaxation and single point of the cleaved cell, in our DFT code, 2 runs (176 atoms): 13,837 to 21,177 s each on 32 vCPUs (AMD EPYC).", "r²SCAN relaxation and single point of the cleaved cell, in our DFT code, in which at least one calculation stopped for want of memory, 2 runs (176 atoms): 2,047 to 2,516 s each on 32 vCPUs (Intel Xeon).", "r²SCAN relaxation and single point of the cleaved cell, in our DFT code, 3 runs (96 to 176 atoms): 112 to 461 s each on one H100.", "PBEsol relaxation of the bulk, in our DFT code (8 atoms): 31 s on 16 vCPUs (AMD EPYC).", "PBEsol single points of the bicrystal and the perfect crystal, in our DFT code (176 atoms): 75 s on one H100.", "PBEsol single point of the cleaved cell, in our DFT code (176 atoms): 83 s on one H100.", "RPBE relaxation of the bulk, in our DFT code (8 atoms): 30 s on 16 vCPUs (AMD EPYC).", "RPBE single points of the bicrystal and the perfect crystal, in our DFT code (176 atoms): 141 s on one H100.", "RPBE single point of the cleaved cell, in our DFT code (176 atoms): 152 s on one H100.", "r²SCAN single points of the bicrystal and the perfect crystal, in our DFT code, 2 runs (172 atoms): 226 to 285 s each on one H100.", "search for the perfect crystal's weakest flat cut, on the learned potential PET-MAD (96 atoms): 54 s on 8 vCPUs (AMD EPYC)."]}